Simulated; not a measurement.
{"property": "structure and energy of a dislocation's core", "host": "InP", "host_structure": "zinc-blende", "dislocation": "perfect 60° dislocation", "burgers_vector": "1/2⟨110⟩, 4.18 Å long", "line": "⟨110⟩", "glide_plane": "{111}", "form": "first core: shuffle set, reconstructed, split or spread over 7 Å; second core: another bonding, which relaxed from the start 'shuffle set, reconstructed', split or spread over 7 Å", "series": "The perfect 60° dislocation by host and by form, and the dislocations of InP.", "cell": "A periodic cell of 288 atoms, 8.4 Å long along the line, has two straight dislocations of opposite sign. Each lies 19 Å from the nearest other, and the cell was strained to cancel its mean stress, except along the line. They were begun undissociated, and the cell is too small for widely split partials. The two cores are chemically unlike, and can carry opposite charges, which shifts each one's electrostatic potential.", "method": "Plane-wave PAW DFT, at 0 K, with no vibrations or spin–orbit coupling. Every run has a cutoff of 330 eV (the middle of its fade, and below the program's default for many elements) and Gaussian smearing of 0.01 eV. r²SCAN relaxed the structures, at its own lattice. The values in HSE06 and a dielectric-dependent r²SCAN hybrid (10.3% exact exchange, which is 1/ε∞ in r²SCAN) are single points on those. Each supercell's energy follows the DFT code's search for lower electronic states, magnetic ones included. Forces are under 0.005 eV/Å on a 1×1×2 k-mesh that is shifted by a quarter step. The final energies and bands are on Γ-centred meshes, of 1×1×6 in r²SCAN, and 1×1×4 in HSE06 and the dielectric-dependent r²SCAN hybrid.", "search": "Classical potentials, fitted to other crystals of this sort or to this one, relaxed 9527 starts from elasticity, some after heating. DFT relaxed 4 of their low or well-known forms. The learned potential PET-MAD then relaxed 320 random leaps from the lowest, and DFT relaxed 2 of its other forms. Only neutral, stoichiometric cells of this period were tried.", "definition": "Energies are for each Å of one dislocation, as the mean of the two. The excess is over the same atoms in the perfect crystal, and depends on this cell. The core's energy is that less the array's anisotropic elastic energy, such that a lone dipole of width d along x has 2 E_core + 2 K ln(d/b). So it depends on the choice of b as the core's radius. The excess volume is the cell's over the crystal's for the same atoms, at the crystal's length along the line. Forms are compared by the core's energy, with r²SCAN's elastic energies in every method.", "known_errors": "This kind of calculation missed its check against measurements. Only 4 of 11 HSE06 level depths were within a factor of 1.5 (median error 61%), and those of partials in CdTe, ZnSe and GaN, which charge each other in these cells, were 680–850% too deep. r²SCAN matched 9 of 11 imaged forms, no better than guessing, missing AlN's edge and GaN's mixed core. Two spacings in CdTe were 1% and 11% too wide. Energies and bond lengths are unchecked. For the lowest forms of 12 partials and Lomer dislocations, a cell with 1.8 times the atoms changed the core's energy by 0.005 eV/Å (2%) on average, and the array's HSE06 gap by 0.05 eV (5%). Split and metallic cores can change several times as much. In 19 random cases, twice as many leaps from another seed found a lower form twice, by up to 0.015 eV/Å (4%), and once missed the first search's, by 0.07 eV/Å (12%). In 58 tests of r²SCAN, PBEsol and RPBE on small cells, these settings gave forces within 0.5% of those at 600 eV with the default cores.", "doubts": ["Some of these results are doubtful; see the notes after them."], "excess_energy_eV_per_ang": {"r²SCAN": 0.95, "HSE06": 0.987, "dielectric-dependent r²SCAN hybrid": 0.993}, "agreement": "They span 0.043 eV/Å, or 4% of their mean size.", "in_r²SCAN": {"core_energy_eV_per_ang": 0.402, "elastic_energy_eV_per_ang": 0.548, "prefactor_K_eV_per_ang": 0.384, "excess_volume_ang3_per_ang": -0.4, "crystal": {"lattice_ang": {"a": 5.907}, "stiffness_GPa": {"C11": 98, "C12": 53, "C44": 46}}}, "forms": {"energy_over_r²SCAN's_lowest_form_eV_per_ang": {"glide set, with a 5/7 ring and a single period (rings as seen along the line)": {"r²SCAN": 0.0, "HSE06": 0.0, "dielectric-dependent r²SCAN hybrid": 0.0}, "In core: glide set, with a 5/7 ring and a single period; P core: another bonding, which relaxed from the start 'glide set, with a 5/7 ring and its core atoms paired along the line' (rings as seen along the line)": {"r²SCAN": 0.018, "HSE06": 0.015, "dielectric-dependent r²SCAN hybrid": 0.019}, "first core: shuffle set, reconstructed, split or spread over 7 Å; second core: another bonding, which relaxed from the start 'shuffle set, reconstructed', split or spread over 7 Å": {"r²SCAN": 0.129, "HSE06": 0.142, "dielectric-dependent r²SCAN hybrid": 0.141}}, "agreement": "No method puts another form more than 0.005 eV/Å below r²SCAN's lowest.", "starts_that_gave_no_form_of_their_own": {"shuffle set, with a fivefold column": "The two dislocations glided towards each other."}}, "Kohn_Sham_levels": {"about": "In eV above the perfect crystal's valence edge, as the potential at the atoms farthest from the cores places it, and at the mesh's k-points. They include the shifts from the array's strain. Where has_gap is false, bands overlap or are partly filled. bands has up to four filled and four empty ones that reach into the gap (in a magnetic cell each is one spin's), each as its lowest and highest level, its filling, and at its end nearest mid-gap its shares within 2.3 bonds of the first core and the second core (where an even spread gives 0.12).", "r²SCAN": {"crystal's_gap": 1.03, "highest_filled_level": 0.38, "lowest_empty_level": 0.47, "has_gap": true, "sum_of_the_moments'_sizes_muB": 0.84}, "HSE06": {"crystal's_gap": 1.36, "highest_filled_level": 0.47, "lowest_empty_level": 0.69, "has_gap": true, "sum_of_the_moments'_sizes_muB": 1.18, "bands": [[0.16, 0.31, 1.0, 0.82, 0.01], [0.16, 0.32, 1.0, 0.82, 0.01], [0.34, 0.47, 1.0, 0.0, 0.77], [0.34, 0.47, 1.0, 0.0, 0.77], [0.69, 0.84, 0.0, 0.73, 0.03], [0.7, 0.85, 0.0, 0.74, 0.03]]}, "dielectric-dependent r²SCAN hybrid": {"crystal's_gap": 1.5, "highest_filled_level": 0.45, "lowest_empty_level": 0.81, "has_gap": true, "sum_of_the_moments'_sizes_muB": 1.22}}, "structure_in_r²SCAN": {"about": "z is along the line, and y normal to {111}. The atoms nearest to a core are given as element, x, y and z in Å from its middle, and Löwdin charge in e (less the cell's mean). Atoms count as bonded within 1.2 times the crystal's bond, and like ones that share no unlike neighbour within 1.22 times their covalent radii's sum and 1.4 bonds (1.5 if both lack a neighbour).", "cell_ang": [[19.69, -20.4, -0.98], [23.8, 20.4, 0.63], [0.0, 0.0, 8.35]], "first core": {"period_ang": 4.18, "in_8.35_ang_of_line": {"rings_of_3_4_5_or_7_atoms": {"5": 10, "7": 4}, "atoms_without_their_four_usual_neighbours": {"In bonded to 1 In and 3 P": 2, "In bonded to 1 In and 4 P": 2, "P bonded to 3 In and 1 P": 4}}, "shortest_and_longest_bonds_ang": {"In–P": [2.5, 2.95], "P–P": [2.2, 2.2], "In–In": [2.86, 2.87]}, "least_and_greatest_bond_angle_deg": [78, 158], "least_and_greatest_Voronoi_volume_percent_over_the_crystal's": [-6.0, 10.3], "electron's_potential_energy_around_it_over_the_far_atoms'_eV": -0.04, "atoms": ["In -0.40 0.84 0.24 0.18", "In -0.40 0.84 4.42 0.17", "P 0.11 -0.99 2.49 -0.15", "P 0.11 -1.00 6.66 -0.15", "In 2.18 1.69 5.32 0.21", "In 2.18 1.70 1.14 0.21", "P -2.92 0.51 4.46 -0.30", "P -2.92 0.51 0.28 -0.30", "P -1.36 -2.63 2.56 -0.13", "P -1.35 -2.64 6.74 -0.13", "In 2.54 -1.71 7.15 0.30", "In 2.54 -1.71 2.97 0.30", "P 3.24 0.73 7.39 -0.29", "P 3.24 0.72 3.21 -0.29", "In -2.77 -2.01 4.62 0.28", "In -2.78 -2.01 0.44 0.28", "P -0.90 3.56 7.84 -0.30", "P -0.90 3.56 3.66 -0.30", "In -4.13 1.37 6.51 0.32", "In -4.13 1.36 2.33 0.32", "P 3.50 -2.82 5.06 -0.30", "P 3.51 -2.82 0.88 -0.30", "P 2.48 4.16 5.57 -0.31", "P 2.48 4.16 1.39 -0.31"]}, "second core": {"period_ang": 8.35, "in_8.35_ang_of_line": {"rings_of_3_4_5_or_7_atoms": {"5": 5, "7": 2}, "atoms_without_their_four_usual_neighbours": {"In bonded to 1 In and 3 P": 4, "In bonded to 3 P": 1, "P bonded to 3 In": 1, "P bonded to 3 In and 1 P": 2}}, "shortest_and_longest_bonds_ang": {"In–P": [2.46, 2.72], "P–P": [2.24, 2.24], "In–In": [2.78, 2.89]}, "least_and_greatest_bond_angle_deg": [86, 148], "least_and_greatest_Voronoi_volume_percent_over_the_crystal's": [-10.4, 13.7], "electron's_potential_energy_around_it_over_the_far_atoms'_eV": 0.09, "atoms": ["In 1.13 0.13 5.94 0.19", "In 1.46 -0.56 2.38 0.17", "P -0.83 1.44 0.90 -0.36", "P -1.13 1.28 5.16 -0.31", "P 0.10 -1.80 7.39 -0.14", "In -1.71 -0.91 0.73 0.26", "P -0.74 -1.89 2.84 -0.31", "In -2.08 -0.93 4.67 0.37", "P 1.98 -1.95 0.23 -0.14", "P 2.38 -1.68 4.49 -0.32", "In -1.97 2.33 2.96 0.31", "In -2.10 2.34 7.30 0.30", "In 2.75 1.99 1.96 0.21", "In 2.95 2.22 6.09 0.19", "In -0.74 -4.27 6.86 0.29", "P -4.09 -1.82 0.77 -0.30", "In -0.90 -4.39 2.68 0.31", "P 4.23 1.57 8.22 -0.29", "In 4.41 -0.96 8.15 0.32", "P 4.34 1.64 4.01 -0.31", "P -4.30 -1.91 5.05 -0.30", "In 4.71 -0.88 4.15 0.29", "P -4.53 1.58 3.05 -0.32"]}}, "notes_on_the_results": {"doubts": ["In r²SCAN this cell has little or no gap, so its energy and structure may depend on the few k-points along the line, and a hybrid's gap or moments there can be false.", "A core is split or spread over 7 Å, so its parts lie nearer to the other dislocation than its middle does, and its energy depends on this cell more than a compact one's."]}, "run_times": ["r²SCAN relaxations of a clean dipole's atoms and cell, in the DFT code, 5 runs (288 atoms): 37 to 135 s each on one H200.", "r²SCAN single point of a clean dipole, with a search for lower electronic states, in the DFT code (288 atoms): 67 s on one H200.", "HSE06 single point of a clean dipole, with a search for lower electronic states, in the DFT code (288 atoms): 63 s on one H200.", "dielectric-dependent r²SCAN hybrid single point of a clean dipole, with a search for lower electronic states, in the DFT code (288 atoms): 63 s on one H200.", "a search for other forms of the cores, with the learned potential PET-MAD, 2 runs (288 atoms): 582 to 706 s each on 16 vCPUs (AMD EPYC).", "r²SCAN single point of the perfect supercell, with a search for lower electronic states, in the DFT code (288 atoms): 24 s on one H200.", "HSE06 single point of the perfect supercell, with a search for lower electronic states, in the DFT code (288 atoms): 36 s on one H200.", "dielectric-dependent r²SCAN hybrid single point of the perfect supercell, with a search for lower electronic states, in the DFT code (288 atoms): 47 s on one H200."]}